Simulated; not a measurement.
{"property": "nucleation of a metal on a surface: a small cluster, flat against heaped", "metal": "Ta", "atoms": 5, "substrate": "bare monoclinic HfO₂(-111)", "series": ["Ta clusters on bare monoclinic HfO₂(-111), by the number of atoms", "Clusters of 5 atoms on bare monoclinic HfO₂(-111), by the metal", "Clusters of 5 Ta atoms, by the substrate"], "slab": "The slab was cut from the bulk crystal, with 3 trilayers, of which the lowest is held. Its back is bare and relaxed. Its cell has 108 atoms.", "method": "Plane-wave PAW DFT, with a dipole correction, a 2×2 k-mesh and 0.03 eV of Gaussian smearing, from which the energies are extrapolated to none. r²SCAN+rVV10 (cutoff 570 eV) chose the structures. PBEsol (510 eV) and rev-vdW-DF2 (510 eV) relaxed those again wherever they give a value, with no wider search. All are on r²SCAN+rVV10's lattice. In the DFT code each final energy had a search for lower electronic states with collinear spins, which doesn't try every magnetic order. There is no spin–orbit, zero-point or thermal term, and no vibrations were calculated. The free atom is in each method's lowest state, which needn't be the real atom's.", "search": "The learned potentials PET-MAD-S v1.6.0 and PET-OMat-S v1.0.0 (with D3) and a third one relaxed 470 random, grown and altered starts, and any that split or came within 4.3 Å of its periodic image was dropped. r²SCAN+rVV10 at 450 eV on a 1×1 k-mesh shifted off Γ began to relax 23 of their low structures, and went on with 9, of which 3 had the full settings. A potential also chose some of the relaxations' steps, but every structure here ends on DFT's own forces (at most 0.06 eV/Å, or 0.08 in the other relaxed methods).", "definitions": "A cluster is heaped if an atom sits on top of others, or stands over 1.2 Å above one and clearly further from the slab, so an upright one counts. Any other is called flat, and can be tilted, puckered or even three-dimensional. Either may be a saddle. One under which a bond of the slab has parted counts apart, as reacted. Reactions, alloying and defects weren't searched for. But for their difference, the energies are of the lower of flat and heaped, and a positive binding is a gain.", "known_errors": "This method missed our own marks against measurements. In r²SCAN+rVV10, dimers' binding on metals had a median error of 47% (0.09 eV; always guessing the measured median gives 34%), too strong in 6 of 14, with the right sign in 10 of 11 changes over 0.1 eV. Lone atoms' binding, nearly all on metals, had a median error of 26% (0.53 eV; always guessing the measured median gives 15%), too strong in 21 of 26, with the right sign in 48 of 62 changes over 0.1 eV. Whether the flat cluster of six is the lower gave the observed wetting in 50 of 59 pairs, and wrongly said 'wets' in 9 and 'does not wet' in 0, while guessing that metals alone are wetted gets 50. No nitride, silica or passivated face was among these. A search of twice the effort from another seed, on 25 random pairs of this sort, ended over 0.1 eV lower for 8 of 129 structures and as much higher for 1 (by at most 1.2 eV, or 11% of that one's binding against free atoms). It found 6 forms that the first hadn't, and missed 3. With a denser mesh (and a metal one layer thicker) or a wider sheet, the binding per atom of 12 clusters of four against free atoms moved by at most 0.09 eV (2%). Heaped less flat moved by at most 0.11 eV (10% of its mean size), but for one case whose new search missed the lowest heap, by 2.0 eV.", "doubts": ["Some of these results are doubtful; see the notes after them."], "energies_eV": {"heaped less flat, for the whole cluster (positive if flat is lower)": {"r²SCAN+rVV10": -1.08, "PBEsol": -1.07, "rev-vdW-DF2": -1.12}, "binding per atom, against lone adatoms": {"r²SCAN+rVV10": 2.43, "PBEsol": 2.66, "rev-vdW-DF2": 2.55}, "binding of the last atom, against a lone adatom": {"r²SCAN+rVV10": 3.36, "PBEsol": 3.65, "rev-vdW-DF2": 3.66}, "energy per atom over the bulk metal": {"r²SCAN+rVV10": 2.31, "PBEsol": 2.3, "rev-vdW-DF2": 2.18}, "binding per atom, against free atoms": {"r²SCAN+rVV10": 5.99, "PBEsol": 6.63, "rev-vdW-DF2": 6.08}, "binding against two clusters, of 3 and 2 atoms": {"r²SCAN+rVV10": 3.63, "PBEsol": 3.93, "rev-vdW-DF2": 3.87}}, "agreement_on_the_sign": {"heaped less flat, for the whole cluster (positive if flat is lower)": "all 3 methods agree", "binding per atom, against lone adatoms": "all 3 methods agree"}, "structures_in_r²SCAN+rVV10": {"surface_cell_ang": [[11.87, 0.0], [-4.94, 11.03]], "flat": {"shape": "planar", "raised_atoms": 0, "distances_between_neighbours_ang": [2.47, 2.49, 2.55, 2.62, 2.81, 2.89, 2.95], "each_atom's_nearest_in_the_slab_ang": ["O 2.14", "O 2.16, O 2.28", "O 2.11, O 2.23", "O 2.07", "O 2.12"], "heights_over_the_clean_slab's_highest_atom_but_H_ang": [1.3, 0.88, 0.9, 1.44, 1.48], "largest_move_of_a_slab_atom_but_H_ang": 0.33, "bader_charge_e": 1.48, "atoms'_Hirshfeld_moments_muB": [0.8, 0.4, 0.2, 0.6, 0.8], "moment_of_the_cell_muB": 3.0, "highest_filled_and_lowest_empty_level_on_the_mesh_from_the_vacuum_eV": [-3.72, -3.17], "binding_within_the_cluster_lifted_off_and_frozen_eV": 17.51, "binding_of_that_frozen_cluster_to_the_slab_eV": 11.38, "distance_to_its_periodic_image_ang": 7.5, "atoms_from_its_middle_ang": ["Ta 1.71 -0.65 0.10", "Ta -0.41 1.16 -0.32", "Ta -0.62 -1.79 -0.30", "Ta 1.99 1.82 0.24", "Ta -2.67 -0.54 0.28"], "nearest_slab_atoms_ang": ["O 2.60 2.84 -1.46", "O -0.86 -3.71 -1.15", "O -3.71 -1.09 -1.48", "O 2.72 -1.25 -1.68", "O -0.53 1.09 -2.47", "O -1.21 -1.39 -2.42", "O -0.51 3.31 -1.09", "Hf -2.54 0.54 -2.34", "Hf 0.75 -0.71 -2.62", "Hf -2.59 -2.95 -2.08", "Hf 3.77 0.73 -1.95", "Hf 0.81 2.70 -2.64", "O -3.10 2.58 -1.82"]}, "heaped": {"shape": "three-dimensional", "raised_atoms": 1, "distances_between_neighbours_ang": [2.57, 2.58, 2.61, 2.63, 2.68, 2.7, 2.7, 2.74, 3.2], "each_atom's_nearest_in_the_slab_ang": ["O 2.19, O 2.30", "O 2.05", "O 2.16", "O 2.08", "Hf 4.59"], "heights_over_the_clean_slab's_highest_atom_but_H_ang": [0.86, 1.28, 1.57, 1.33, 3.13], "largest_move_of_a_slab_atom_but_H_ang": 0.73, "bader_charge_e": 1.07, "atoms'_Hirshfeld_moments_muB": [0.4, -0.1, 0.4, 0.0, 0.1], "moment_of_the_cell_muB": 1.0, "highest_filled_and_lowest_empty_level_on_the_mesh_from_the_vacuum_eV": [-3.44, -2.96], "binding_within_the_cluster_lifted_off_and_frozen_eV": 21.16, "binding_of_that_frozen_cluster_to_the_slab_eV": 8.81, "distance_to_its_periodic_image_ang": 7.7, "atoms_from_its_middle_ang": ["Ta -0.04 1.56 -0.77", "Ta -0.03 -1.61 -0.35", "Ta -2.08 -0.07 -0.07", "Ta 2.06 -0.12 -0.30", "Ta 0.08 0.23 1.49"], "nearest_slab_atoms_ang": ["O -0.44 -3.16 -1.62", "O 3.02 -0.69 -2.06", "O -3.27 -0.45 -1.83", "O -0.16 1.59 -2.95", "O 0.01 3.72 -1.57", "Hf 0.95 -0.24 -2.99", "Hf -2.16 1.03 -2.86", "Hf -2.16 -2.37 -2.55", "O -1.05 -0.86 -3.26", "Hf 1.24 3.21 -3.17", "Hf 4.07 1.35 -2.43", "O -2.69 3.10 -2.25"]}}, "lone_adatom": {"binding_against_the_free_atom_eV": {"r²SCAN+rVV10": 3.57, "PBEsol": 3.98, "rev-vdW-DF2": 3.53}, "in_r²SCAN+rVV10": {"each_atom's_nearest_in_the_slab_ang": ["O 1.93, O 2.16"], "heights_over_the_clean_slab's_highest_atom_but_H_ang": [0.68], "largest_move_of_a_slab_atom_but_H_ang": 0.35, "bader_charge_e": 0.54, "atoms'_Hirshfeld_moments_muB": [0.8], "moment_of_the_cell_muB": 1.0, "highest_filled_and_lowest_empty_level_on_the_mesh_from_the_vacuum_eV": [-4.09, -2.88]}}, "free_atom's_unpaired_electrons": {"r²SCAN+rVV10": 3.0, "PBEsol": 3.0, "rev-vdW-DF2": 3.0, "HSE06+D3(BJ)": 3.0}, "bulk_metal_cohesive_energy_eV": {"r²SCAN+rVV10": 8.3, "PBEsol": 8.93, "rev-vdW-DF2": 8.26}, "clean_slab_in_r²SCAN+rVV10": {"band_edges_from_the_vacuum_on_a_2x2_mesh_through_Gamma_eV": [-6.84, -2.35]}, "other_runs": "Those of the lone adatom, the clean slab and the other references are in this pair's record of two atoms, and each smaller cluster's in its own.", "notes_on_the_results": {"doubts": ["With 1 and 2 Ta a reacted structure lies lower in r²SCAN+rVV10, so the intact ones that the energies use are only metastable."]}, "run_times": ["relaxations with a learned potential, and not DFT, 5 runs (113 atoms): 2 to 34 s each on one shared H100.", "search for a cluster's structures on the learned potential PET-MAD-S v1.6.0 (113 atoms): 391 s on 8 vCPUs (Intel Xeon).", "search for a cluster's structures on the learned potential PET-OMat-S v1.0.0 (113 atoms): 421 s on 8 vCPUs (Intel Xeon).", "r²SCAN+rVV10 points of a first look at a cluster, in the DFT code, 12 runs (113 atoms): 519 to 3,626 s each on 8 vCPUs (AMD EPYC, Intel Xeon).", "r²SCAN+rVV10 points of a first look at a cluster (first steps chosen on PET-OMat-S v1.0.0, corrected to them), in the DFT code, 5 runs (113 atoms): 840 to 2,862 s each on 8 vCPUs (AMD EPYC, Intel Xeon).", "r²SCAN+rVV10 points of a first look at a cluster (first steps chosen on PET-MAD-S v1.6.0, corrected to them), in the DFT code, 6 runs (113 atoms): 757 to 2,950 s each on 8 vCPUs (AMD EPYC, Intel Xeon).", "r²SCAN+rVV10 points that relax a cluster (first steps chosen on PET-MAD-S v1.6.0, corrected to them), in the DFT code, 2 runs (113 atoms): 632 to 970 s each on 8 vCPUs (Intel Xeon).", "r²SCAN+rVV10 points that relax a cluster, in the DFT code, 4 runs (113 atoms): 458 to 1,131 s each on 8 vCPUs (AMD EPYC, AMD EPYC 9755).", "r²SCAN+rVV10 points that relax a cluster (first steps chosen on PET-OMat-S v1.0.0, corrected to them), in the DFT code, 3 runs (113 atoms): 806 to 2,059 s each on 8 vCPUs (AMD EPYC, Intel Xeon).", "r²SCAN+rVV10 points that relax a cluster, with the search for lower states (first steps chosen on PET-MAD-S v1.6.0, corrected to them), in the DFT code (113 atoms): 1,682 s on 16 vCPUs (AMD EPYC).", "r²SCAN+rVV10 points that relax a cluster, with the search for lower states (first steps chosen on PET-OMat-S v1.0.0, corrected to them), in the DFT code (113 atoms): 4,618 s on 16 vCPUs (Intel Xeon).", "r²SCAN+rVV10 points that relax a cluster, with the search for lower states, in the DFT code (113 atoms): 3,988 s on 16 vCPUs (AMD EPYC).", "PBEsol points that relax a cluster, with the search for lower states (first steps chosen on PET-MAD-S v1.6.0, corrected to them), in the DFT code (113 atoms): 774 s on 16 vCPUs (AMD EPYC).", "rev-vdW-DF2 points that relax a cluster, with the search for lower states (first steps chosen on PET-MAD-S v1.6.0, corrected to them), in the DFT code (113 atoms): 1,835 s on 16 vCPUs (Intel Xeon).", "r²SCAN+rVV10 single points of a cluster lifted off its slab, with the search for lower states, in the DFT code, 2 runs (5 atoms): 196 to 1,340 s each on 8 vCPUs (AMD EPYC 9755, Intel Xeon).", "PBEsol points that relax a cluster, with the search for lower states (first steps chosen on PET-OMat-S v1.0.0, corrected to them), in the DFT code (113 atoms): 783 s on 16 vCPUs (AMD EPYC).", "rev-vdW-DF2 points that relax a cluster, with the search for lower states (first steps chosen on PET-OMat-S v1.0.0, corrected to them), in the DFT code (113 atoms): 535 s on 16 vCPUs (AMD EPYC)."]}